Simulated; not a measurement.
{"formula": "SrMnN2", "space_group": "Cmce", "property": "band gap", "method": {"name": "HSE06, without phonons or spin–orbit coupling", "program": "dft", "known_error": "In our tests on 44 magnetic insulators of 3d metals, HSE06 missed the measured gap, mostly an edge of absorption, by 0.7 eV on average, and was usually too wide."}, "notes": ["HSE06's band edges were sought on its k-mesh, at points where the ground state's bands lie at or near their edges, and where its own levels pointed to a narrower gap. So a place that symmetry doesn't fix is usually taken from those bands, and is only rough.", "HSE06 can hold up moments and open a false gap in a compound that is really a metal, as many with one d electron or a mixed valence are.", "Coordinates of k are in the reciprocal axes of the conventional cell.", "The remaining notes are on the crystal's structure and ground state.", "r²SCAN can choose the wrong magnetic order, or give one to a crystal that really has none."], "caution": "The crystal's structure or ground state is in some doubt; see the notes after the results.", "values": {"band_gap_eV": 0.86, "gap_type": "indirect", "valence_top_at": "near k = (0.43, 0, 0.5)", "conduction_bottom_at": "zone-boundary point k = (0, 1, 0)", "least_direct_gap_eV": 1.18, "least_direct_gap_at": "near k = (0.43, 0, 0.5)"}, "structure": {"cell": {"a": 5.468, "b": 11.468, "c": 7.307}, "sites": [["Sr", "8f", 0, 0.1702, 0.0738], ["Mn", "8f", 0, 0.0641, 0.6394], ["N", "8e", 0.25, 0.3595, 0.25], ["N", "8f", 0, 0.099, 0.4005]], "relaxed_in": "r²SCAN", "starting_structure": "a guess, made by putting other elements into a structure that a learned potential had relaxed, and scaling its cell"}, "ground_state": {"method": "r²SCAN", "program": "dft", "energy_above_hull_meV_per_atom": 36, "band_gap_eV": 0.19, "magnetic_order": "antiferromagnetic"}, "notes_on_the_results": {"notes": ["The remaining notes are on the crystal's structure and ground state.", "The crystal's relaxation moved far from the starting structure.", "Calculated moments can open a gap as narrow as this crystal's in one that is really a metal, as r²SCAN's do in TaSe₂, though a real gap may also be wider."]}, "run_times": {"this_property": ["HSE06 single point with band energies, 2 runs (16 atoms, 36 k-points, bands at 7 k-points, spin-polarised): 58 to 64 s each on 16 vCPUs (AMD EPYC).", "PBEsol+U single point, 4 runs (16 atoms, 18 k-points, spin-polarised): 10 to 16 s each on 4 vCPUs (AMD EPYC), summing to 53 s.", "PBEsol+U search for the lowest filling of the orbitals (16 atoms, 18 k-points, spin-polarised, light settings): 16 s on 4 vCPUs (AMD EPYC).", "Together these used 37 vCPU-minutes."]}}